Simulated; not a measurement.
{"step": "cod* → cyclo[CH2CH2CHCHCH2CHCHCH]* + H*", "abbreviations": {"cod": "1,5-cyclooctadiene, C8H12"}, "face": "IrAl(110)", "method": "r²SCAN+rVV10 single points in two plane-wave PAW programs, our DFT code and VASP 6.6.1 (at 600 eV, mostly on its GW or hard potentials, with real-space projectors and from a rough start in RPBE), on a saddle and the minima on its two sides, as rev-vdW-DF2 made them from a learned potential's path. They share the slab of 64 atoms, the k-mesh and the smearing. Both values are without spin, so that they can be compared. rev-vdW-DF2 found no moment at the saddle, though r²SCAN may have a lower, magnetic state. The minima needn't be the lowest states of the reactants and products, and a star marks what is adsorbed. This tests the programs, and says nothing of the functional's own error.", "bonded": {"before": "C to 1 Ir (×4)", "top": "C to 1 Ir (×4); H to 1 Al and 1 Ir", "after": "C to 1 Ir (×4); C to 1 Al; H to 1 Ir"}, "top_above_the_minimum_before_it_eV": {"our DFT code": 0.826, "VASP": 0.82, "difference": "0.006 eV, 0.7% of their mean size"}, "top_above_the_minimum_after_it_eV": {"our DFT code": 0.665, "VASP": 0.663, "difference": "0.002 eV, 0.3% of their mean size"}, "run_times": ["r²SCAN+rVV10 single point on a slab in our DFT code, with a search for lower electronic states, 3 runs (84 atoms): 90 to 293 s each on 16 vCPUs (AMD EPYC, Intel Xeon)."]}